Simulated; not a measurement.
{"title": "Ordered monolayers of R–SH (R = 12,12,12-trifluorododecyl) on bare Rh(111)", "method": "Plane-wave PAW DFT in VASP 6.6.1, at 0 K with no vibrations. rev-vdW-DF2 relaxed the structures, and r²SCAN+rVV10, optB88-vdW and BEEF-vdW are single points on those. The three vdW-DFs use VASP's recommended PAW datasets at 500 eV, and r²SCAN+rVV10 harder ones at 600 eV. The single points have real-space projectors, a dipole correction and on a metal a finer mesh of k-points than the relaxations. Smearing is Gaussian, of 0.15 eV on a metal and otherwise 0.03, and energies are extrapolated to none. At each density, rigid molecules with extended chains were packed from random starts, the learned potential PET-MAD-S with D3 relaxed and varied the best of those, and DFT relaxed the lowest few. The free molecule is the lowest of up to four conformers, with its chain extended.", "known_errors": "This kind of calculation missed our marks against measured monolayers, each of which was compared at its measured density, or else at the one with the lowest energy per molecule. For 33 layers the change of work function was off by 0.5 to 0.6 eV (69 to 87%, by the functional), mostly too negative, which is about as poor as guessing one value. Only 8 of those were measured from a clean face, and there rev-vdW-DF2 was off by 0.4 eV (56%). The tilts of 22 were off by 23° (109%), mostly too large. The thicknesses of 13 were off by 18%, and the densities of 18 by 19%, both mostly too small. The energies are unchecked. A second, harder search of 55 random layers found a packing over 0.1 eV lower for 3 of them, by up to 0.3 eV (16%). It moved their changes of work function, which depend strongly on the packing, by about 0.14 eV (12%) on average, and by up to 1.6 eV. Finer k-points moved 16 layers' energies by at most 0.02 eV (0.3% on average). The layer is a perfect crystal with at most three molecules in its cell, on a flat face. So small a cell can space the heads unevenly, which overstates a layer's crowding. A real layer has disordered chains, domains and pinholes, and may rebuild the face, as thiolates do on Cu, Ag and Au by binding adatoms. The search started from the stated form of the head, with acidic protons free to move, so another form may be lower. No barrier to forming the layer, or to its falling apart, was calculated. The energies leave out the entropy that a gas loses on binding, and any solvent, so they don't by themselves say which density forms. ", "face": {"name": "bare Rh(111)", "made": "The slab was cut from the bulk crystal, with 4 atomic layers. The lowest 2 are held at the bulk's places. It keeps the lattice constants of r²SCAN+rVV10, and was relaxed again in each layer's own cell.", "caveat": "In r²SCAN+rVV10 this slab is slightly lower with weak magnetic moments, which are probably an artefact of the functional."}, "molecule": {"formula": "C₁₂H₂₃F₃S", "smiles": "SCCCCCCCCCCCC(F)(F)F", "R": "12,12,12-trifluorododecyl"}, "equation": "R–SH → RS* + ½ H₂", "notation": "* marks what is on the face, and a negative energy is downhill from the clean face and the gas. A tilt is from the face's normal, and the thickness runs from the clean face's highest atom to each molecule's highest, both other than H, and is averaged over the cell's molecules. The change of work function is that of the vacuum level over the face, against that under the slab.", "layers": [{"molecules_per_nm²": 4.6, "area_per_molecule_Å²": 21.7, "molecules_in_the_cell": 2, "k_points": "5×9", "energy_of_the_equation_per_molecule_eV": {"rev-vdW-DF2": -2.92, "r²SCAN+rVV10": -3.17, "optB88-vdW": -3.3, "BEEF-vdW": -2.28}, "energy_per_area_in_rev-vdW-DF2_eV_per_nm²": -13.4, "change_of_work_function_eV": {"rev-vdW-DF2": 0.16, "r²SCAN+rVV10": 0.23, "optB88-vdW": 0.21, "BEEF-vdW": 0.37}, "work_function_of_the_clean_slab_eV": {"rev-vdW-DF2": 5.46, "r²SCAN+rVV10": 5.25, "optB88-vdW": 5.47, "BEEF-vdW": 5.36}, "tilt_of_each_tail_degrees": [36, 36], "thickness_Å": 15.2, "gauche_bonds_within_the_cell's_tails": 0, "each_molecule's_bonds_to_the_face_Å": ["S–Rh 2.30, S–Rh 2.31, S–Rh 2.80", "S–Rh 2.29, S–Rh 2.30"], "packings_relaxed_with_the_potential": 80, "DFT's_other_packings_above_it_eV_per_molecule": [0.0, 0.21]}, {"molecules_per_nm²": 4.02, "area_per_molecule_Å²": 24.9, "molecules_in_the_cell": 1, "k_points": "9×9", "energy_of_the_equation_per_molecule_eV": {"rev-vdW-DF2": -3.03, "r²SCAN+rVV10": -3.28, "optB88-vdW": -3.42, "BEEF-vdW": -2.4}, "energy_per_area_in_rev-vdW-DF2_eV_per_nm²": -12.2, "change_of_work_function_eV": {"rev-vdW-DF2": -0.4, "r²SCAN+rVV10": -0.33, "optB88-vdW": -0.37, "BEEF-vdW": -0.21}, "work_function_of_the_clean_slab_eV": {"rev-vdW-DF2": 5.47, "r²SCAN+rVV10": 5.24, "optB88-vdW": 5.46, "BEEF-vdW": 5.36}, "tilt_of_each_tail_degrees": [45], "thickness_Å": 14.0, "gauche_bonds_within_the_cell's_tails": 0, "each_molecule's_bonds_to_the_face_Å": ["S–Rh 2.29, S–Rh 2.29, S–Rh 2.92"], "packings_relaxed_with_the_potential": 63, "DFT's_other_packings_above_it_eV_per_molecule": [0.01, 0.11]}, {"molecules_per_nm²": 3.22, "area_per_molecule_Å²": 31.1, "molecules_in_the_cell": 1, "k_points": "6×9", "energy_of_the_equation_per_molecule_eV": {"rev-vdW-DF2": -3.01, "r²SCAN+rVV10": -3.27, "optB88-vdW": -3.36, "BEEF-vdW": -2.33}, "energy_per_area_in_rev-vdW-DF2_eV_per_nm²": -9.7, "change_of_work_function_eV": {"rev-vdW-DF2": -0.27, "r²SCAN+rVV10": -0.21, "optB88-vdW": -0.25, "BEEF-vdW": -0.1}, "work_function_of_the_clean_slab_eV": {"rev-vdW-DF2": 5.46, "r²SCAN+rVV10": 5.26, "optB88-vdW": 5.47, "BEEF-vdW": 5.37}, "tilt_of_each_tail_degrees": [55], "thickness_Å": 11.7, "gauche_bonds_within_the_cell's_tails": 0, "each_molecule's_bonds_to_the_face_Å": ["S–Rh 2.29, S–Rh 2.31, S–Rh 3.00"], "packings_relaxed_with_the_potential": 61, "DFT's_other_packings_above_it_eV_per_molecule": [0.01, 0.12]}], "between_the_densities": {"molecules_per_nm²_with_the_lowest_energy_per_molecule": {"rev-vdW-DF2": 4.02, "r²SCAN+rVV10": 4.02, "optB88-vdW": 4.02, "BEEF-vdW": 4.02}, "one_density_is_within_0.05_eV_of_the_lowest_in_every_method": true, "energy_of_each_added_molecule_eV": {"from 3.22 to 4.02 per nm²": {"rev-vdW-DF2": -3.1, "r²SCAN+rVV10": -3.3, "optB88-vdW": -3.6, "BEEF-vdW": -2.7}, "from 4.02 to 4.60 per nm²": {"rev-vdW-DF2": -2.1, "r²SCAN+rVV10": -2.4, "optB88-vdW": -2.5, "BEEF-vdW": -1.4}}, "note": "An added molecule's energy is a small difference between two layers, which magnifies their errors several times."}, "structure_of_one_layer": {"molecules_per_nm²": 4.02, "cell_Å": [[2.679, 4.639, 0.0], [-5.357, 0.0, 0.0], [0.0, 0.0, 42.0]], "atoms_Å": ["Rh -1.34 3.87 1.00 held", "Rh 0.00 3.09 3.19 held", "Rh 1.34 2.32 5.36", "Rh -2.66 1.53 7.53", "Rh 1.34 3.87 1.00 held", "Rh -2.68 3.09 3.19 held", "Rh -1.34 2.32 5.36", "Rh -0.01 1.54 7.64", "Rh -2.68 1.55 1.00 held", "Rh -1.34 0.77 3.19 held", "Rh 0.00 -0.00 5.39", "Rh -1.35 3.87 7.50", "Rh 0.00 1.55 1.00 held", "Rh -4.02 0.77 3.19 held", "Rh -2.68 0.00 5.36", "Rh 1.34 3.88 7.63", "S 0.82 2.63 9.47", "C -0.48 3.39 10.55", "C 0.04 4.65 11.24", "C -0.94 5.16 12.29", "C -0.49 6.46 12.95", "C -1.44 6.93 14.06", "C -1.02 8.25 14.71", "C -1.94 8.68 15.85", "C -1.54 10.02 16.48", "C -2.41 10.40 17.68", "C -2.00 11.72 18.32", "C -2.74 11.97 19.64", "C -2.31 13.24 20.33", "F -2.98 13.46 21.49", "F -0.97 13.24 20.64", "F -2.52 14.36 19.54", "H -0.74 2.60 11.28", "H -1.39 3.61 9.95", "H 0.22 5.42 10.47", "H 1.02 4.44 11.71", "H -1.93 5.31 11.82", "H -1.09 4.38 13.07", "H 0.52 6.33 13.37", "H -0.41 7.25 12.18", "H -1.51 6.14 14.84", "H -2.46 7.04 13.65", "H 0.02 8.15 15.10", "H -0.98 9.04 13.94", "H -2.98 8.74 15.48", "H -1.95 7.90 16.63", "H -0.49 9.97 16.81", "H -1.59 10.81 15.72", "H -2.35 9.60 18.44", "H -3.48 10.44 17.37", "H -0.92 11.71 18.51", "H -2.19 12.56 17.62", "H -3.83 12.04 19.49", "H -2.56 11.15 20.35"]}, "run_times": ["rev-vdW-DF2 relaxation of a molecule in VASP, with the learned potential PET-MAD-S choosing the steps, 2 runs (39 atoms): 361 to 436 s each on 32 vCPUs (AMD EPYC).", "single points of a molecule in VASP, in rev-vdW-DF2, optB88-vdW, BEEF-vdW (39 atoms): 687 s on 32 vCPUs (AMD EPYC).", "single points of a molecule in VASP, in r²SCAN+rVV10 (39 atoms): 349 s on 32 vCPUs (AMD EPYC).", "rev-vdW-DF2 relaxation of a molecule in VASP, with the learned potential PET-MAD-S choosing the steps (2 atoms): 160 s on 8 vCPUs (AMD EPYC).", "single points of a molecule in VASP, in rev-vdW-DF2, optB88-vdW, BEEF-vdW (2 atoms): 206 s on 8 vCPUs (AMD EPYC).", "single points of a molecule in VASP, in r²SCAN+rVV10 (2 atoms): 183 s on 8 vCPUs (AMD EPYC).", "search over packings with the learned potential PET-MAD-S and D3 (104 atoms): 506 s on 32 vCPUs (Intel Xeon).", "rev-vdW-DF2 relaxation in VASP, with the learned potential PET-MAD-S choosing the steps, 10 runs (54 to 104 atoms): 1,172 to 7,728 s each on 32 vCPUs (AMD EPYC, Intel Xeon).", "rev-vdW-DF2 relaxation in VASP, with the learned potential PET-MAD-S choosing the steps, 7 runs (16 to 28 atoms): 943 to 4,140 s each on 16 vCPUs (AMD EPYC, Intel Xeon).", "single points in VASP, in rev-vdW-DF2, optB88-vdW, BEEF-vdW, 4 runs (54 to 104 atoms): 2,182 to 7,380 s each on 32 vCPUs (AMD EPYC).", "single points in VASP, in r²SCAN+rVV10, 6 runs (16 to 104 atoms): 3,067 to 21,779 s each on 32 vCPUs (AMD EPYC, Intel Xeon).", "single points in VASP, in rev-vdW-DF2, with spin, 3 runs (54 to 104 atoms): 1,044 to 2,731 s each on 32 vCPUs (AMD EPYC).", "single points in VASP, in rev-vdW-DF2, optB88-vdW, BEEF-vdW, 4 runs (16 to 28 atoms): 2,597 to 6,991 s each on 16 vCPUs (AMD EPYC, Intel Xeon).", "search over packings with the learned potential PET-MAD-S and D3, 2 runs (54 to 58 atoms): 250 to 265 s each on 16 vCPUs (Intel Xeon)."]}